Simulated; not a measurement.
{"material": "amorphous La₅₁Si₃₆Al₁₃ oxynitride with 20% N", "family": "silicate, aluminate and oxynitride glasses", "design": {"Al": 13, "Mg": 0, "Sr": 0, "La": 51, "Y": 0, "Sc": 0, "Ta": 0, "Ti": 0, "nitrogen": 20}, "nominal_atomic_percent": {"La": 20.18, "Si": 14.24, "Al": 5.14, "O": 48.34, "N": 12.09}, "method": "One small cell of this glass, which a learned potential quenched from the melt. r²SCAN in the DFT code relaxed the atoms without spin, in a cell whose volume the potential had set, and HSE06 was run on the result. A gap lies between a cell's highest filled and lowest empty levels at Γ, so tail and defect states count. The formation energy is from the elements' crystals and O₂ and N₂ molecules, with no correction. The quench is many orders of magnitude faster than any real melt's, and the glass has no hydrogen or pores, so a deposited film may be denser or lighter. This composition may crystallise, unmix or lose nitrogen when it is really melted.", "check_against_measurements": "None of these values has been checked against measurements.", "atoms_in_the_cell": {"Al": 4, "La": 17, "N": 9, "O": 40, "Si": 11}, "shows_crystalline_order": false, "formation_energy_ev_per_atom": -3.022, "r2scan_gap_ev": 3.578, "hse06_gap_ev": 4.558, "relaxation": {"converged": true, "steps": 7, "energy_change_ev": -0.139, "largest_force_left_ev_per_angstrom": 0.048}, "structure_from_the_learned_potential": {"cubic_cell_side_angstrom": 10.607, "positions_angstrom": {"Al": [[4.364, 8.023, 1.879], [2.522, 6.352, 8.153], [1.561, 8.998, 6.869], [1.331, 4.765, 5.861]], "La": [[4.298, 4.728, 5.137], [9.64, 9.461, 8.587], [1.463, 3.966, 2.809], [8.239, 1.68, 2.726], [10.179, 2.164, 7.05], [1.426, 7.782, 0.577], [3.84, 2.935, 8.339], [4.307, 1.079, 1.41], [2.685, 1.046, 5.161], [6.507, 1.079, 5.995], [7.743, 7.915, 0.664], [9.444, 8.668, 4.94], [6.64, 6.92, 7.404], [7.2, 4.005, 10.022], [4.262, 9.453, 8.884], [8.057, 4.518, 5.264], [10.088, 5.81, 8.674]], "N": [[2.027, 5.721, 4.448], [4.842, 10.196, 4.362], [6.039, 8.143, 2.761], [4.143, 7.075, 8.608], [6.098, 5.334, 3.289], [3.184, 9.787, 6.548], [8.548, 6.901, 2.845], [8.302, 1.553, 0.024], [1.711, 9.53, 8.828]], "O": [[2.12, 1.276, 2.643], [4.105, 6.679, 0.765], [2.602, 4.818, 7.159], [5.697, 9.127, 6.733], [10.311, 4.603, 6.494], [0.172, 1.005, 9.473], [8.149, 0.876, 7.99], [2.843, 7.801, 2.78], [8.597, 5.39, 0.648], [5.862, 1.496, 9.213], [4.763, 4.583, 9.749], [10.22, 0.458, 3.347], [9.956, 3.401, 9.485], [7.191, 9.752, 9.692], [2.979, 1.172, 9.917], [4.141, 9.422, 0.804], [8.857, 7.866, 7.178], [0.04, 2.013, 1.275], [0.084, 10.08, 6.54], [7.255, 7.041, 5.066], [0.795, 9.955, 1.213], [8.506, 2.256, 5.528], [1.646, 5.985, 9.637], [4.41, 2.27, 6.216], [0.343, 5.858, 1.838], [1.305, 8.414, 4.872], [4.067, 3.495, 2.959], [8.014, 5.083, 8.136], [3.921, 7.575, 5.139], [9.326, 4.173, 3.02], [5.999, 4.84, 6.46], [9.783, 7.811, 10.201], [1.307, 7.261, 7.262], [7.566, 10.106, 4.297], [6.201, 3.069, 1.443], [1.484, 3.138, 5.069], [6.366, 6.599, 9.991], [6.426, 2.803, 4.003], [1.862, 1.577, 7.674], [6.377, 0.191, 2.15]], "Si": [[1.727, 0.585, 9.015], [9.346, 5.568, 2.102], [9.887, 2.064, 10.385], [7.33, 0.771, 9.446], [2.427, 7.363, 4.317], [4.746, 6.219, 9.951], [6.198, 9.761, 3.412], [4.43, 9.111, 5.655], [6.922, 6.799, 3.476], [5.716, 3.76, 2.822], [0.68, 0.636, 2.138]]}}, "structure_relaxed_by_dft": {"cubic_cell_side_angstrom": 10.607, "positions_angstrom": {"Al": [[4.366, 8.007, 1.882], [2.519, 6.36, 8.169], [1.555, 8.981, 6.855], [1.326, 4.777, 5.874]], "La": [[4.273, 4.655, 5.173], [9.629, 9.456, 8.59], [1.473, 4.004, 2.8], [8.251, 1.704, 2.7], [10.153, 2.174, 7.043], [1.451, 7.805, 0.57], [3.788, 2.931, 8.376], [4.31, 1.061, 1.391], [2.663, 1.036, 5.148], [6.502, 1.087, 5.982], [7.773, 7.888, 0.678], [9.433, 8.599, 4.978], [6.618, 6.916, 7.392], [7.207, 4.036, 10.017], [4.246, 9.467, 8.835], [8.051, 4.533, 5.24], [10.09, 5.818, 8.662]], "N": [[2.03, 5.731, 4.465], [4.844, 10.209, 4.351], [6.044, 8.141, 2.753], [4.146, 7.077, 8.623], [6.125, 5.312, 3.344], [3.175, 9.795, 6.537], [8.553, 6.872, 2.863], [8.301, 1.564, 0.032], [1.721, 9.523, 8.833]], "O": [[2.143, 1.287, 2.609], [4.111, 6.642, 0.791], [2.594, 4.804, 7.19], [5.69, 9.142, 6.72], [10.302, 4.587, 6.487], [0.145, 0.992, 9.431], [8.079, 0.914, 7.989], [2.852, 7.804, 2.789], [8.621, 5.394, 0.649], [5.807, 1.422, 9.302], [4.756, 4.581, 9.742], [10.248, 0.566, 3.332], [9.939, 3.386, 9.438], [7.245, 9.745, 9.718], [2.918, 1.203, 9.946], [4.126, 9.408, 0.809], [8.882, 7.825, 7.177], [0.076, 2.047, 1.216], [0.063, 10.064, 6.531], [7.256, 7.092, 5.068], [0.754, 9.974, 1.213], [8.506, 2.248, 5.516], [1.643, 6.0, 9.651], [4.41, 2.273, 6.249], [0.352, 5.864, 1.851], [1.331, 8.427, 4.886], [4.087, 3.469, 2.95], [7.984, 5.079, 8.13], [3.93, 7.586, 5.156], [9.352, 4.147, 2.994], [6.023, 4.873, 6.417], [9.809, 7.795, 10.178], [1.293, 7.248, 7.266], [7.574, 10.096, 4.277], [6.236, 3.069, 1.462], [1.529, 3.16, 5.073], [6.366, 6.586, 10.0], [6.436, 2.809, 4.027], [1.858, 1.567, 7.66], [6.377, 0.187, 2.14]], "Si": [[1.709, 0.58, 9.008], [9.365, 5.555, 2.106], [9.888, 2.06, 10.357], [7.315, 0.764, 9.473], [2.439, 7.371, 4.32], [4.745, 6.216, 9.965], [6.2, 9.758, 3.402], [4.427, 9.127, 5.642], [6.914, 6.803, 3.491], [5.727, 3.754, 2.832], [0.696, 0.672, 2.11]]}}, "run_times": ["a learned potential's quench at 7 K/ps in LAMMPS, 4 melts to a run, 4 runs (397 to 399 atoms): 3,474 to 3,510 s each on 4 vCPUs (AMD EPYC).", "a learned potential's quench of 6 small cells in LAMMPS (81 atoms): 161 s on 4 vCPUs (AMD EPYC).", "r²SCAN relaxation, 6 runs (81 to 83 atoms): 37 to 197 s each on 16 vCPUs (AMD EPYC, Intel Xeon).", "r²SCAN single point, 6 runs (81 to 83 atoms): 6 to 12 s each on 16 vCPUs (AMD EPYC, Intel Xeon).", "HSE06 single point, 6 runs (81 to 83 atoms): 14 to 26 s each on 16 vCPUs (AMD EPYC)."]}